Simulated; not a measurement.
{"formula": "SrPt(PO4)2", "space_group": "C2/c", "property": "elastic stiffness", "method": {"name": "r²SCAN, from the stresses under strains of about 1% with the atoms relaxed, at 0 K", "program": "dft", "known_error": "In our tests of r²SCAN on semiconductors and insulators without moments, the bulk modulus was typically 6% from the measured one (167 crystals), and the shear modulus 4%, mostly too high (57)."}, "notes": ["The constants are the independent ones, in Voigt's notation, with x along a and y in the plane of a and b.", "The first three moduli are a polycrystal's, as Hill's means of Reuss's and Voigt's bounds, and they give the sound speeds and the Debye temperature. The hydrostatic bulk modulus is a single crystal's, in the limit of zero pressure. The minimum conductivity is Cahill's estimate of what vibrations alone would carry in the same solid fully disordered, at high temperature, and isn't the crystal's.", "An elastically stable crystal can still have unstable vibrations.", "The values leave out spin–orbit coupling.", "The remaining notes are on the crystal's structure and ground state.", "In our tests on compounds of Rh, Ir, Pd, Pt or Au with oxygen or a halogen, the gap in r²SCAN was typically 30 to 50% narrower than HSE06's, which may itself be too wide."], "structure": {"cell": {"a": 16.495, "b": 5.166, "c": 7.994, "beta": 115.53}, "sites": [["Sr", "4e", 0, 0.6855, 0.25], ["Pt", "4c", 0.25, 0.25, 0], ["P", "8f", 0.1463, 0.2407, 0.2633], ["O", "8f", 0.0545, 0.2783, 0.1058], ["O", "8f", 0.1429, 0.0224, 0.8594], ["O", "8f", 0.1594, 0.4621, 0.4072], ["O", "8f", 0.2289, 0.2368, 0.2246]], "relaxed_in": "r²SCAN", "starting_structure": "a guess, made by putting other elements into another crystal's structure, and relaxing or resizing it with learned potentials"}, "values": {"bulk_modulus_GPa": 81.9, "shear_modulus_GPa": 44.8, "young_modulus_GPa": 114, "poisson_ratio": 0.27, "elastically_stable": true, "elastic_constants_GPa": {"C11": 101, "C12": 71.9, "C13": 40.5, "C22": 203, "C23": 70.2, "C33": 143, "C44": 59.6, "C55": 38.2, "C66": 52.3, "C15": 13.2, "C25": 15.0, "C35": 13.1, "C46": 19.2}, "density_g_per_cm3": 5.11, "hydrostatic_bulk_modulus_GPa": 73.6, "bulk_modulus_bounds_GPa": [73.6, 90.2], "shear_modulus_bounds_GPa": [41.9, 47.6], "universal_anisotropy_index": 0.9, "bulk_over_shear_modulus": 1.83, "young_moduli_along_x_y_z_GPa": [72.5, 138, 114], "linear_compressibilities_along_x_y_z_per_TPa": [8.02, 0.78, 4.79], "longitudinal_sound_speed_km_per_s": 5.27, "transverse_sound_speed_km_per_s": 2.96, "mean_sound_speed_km_per_s": 3.29, "debye_temperature_K": 419, "minimum_lattice_thermal_conductivity_W_per_m_K": 1.1}, "ground_state": {"method": "r²SCAN", "program": "dft", "energy_above_hull_meV_per_atom": 0, "magnetic_order": "none"}, "run_times": {"this_property": ["r²SCAN relaxation in a fixed cell for the elastic constants, 9 runs (24 atoms, 72 k-points): from 10 s (2 steps) to 31 s (6 steps) on 16 vCPUs (AMD EPYC), summing to 3.2 min."]}}